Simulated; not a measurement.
{"formula": "Ti4MoBi2", "space_group": "I4/mcm", "property": "magnetic ground state among collinear orders", "method": {"name": "r²SCAN", "program": "dft", "known_error": "On metals with no moment on V to Ni or in an f shell in our tests, it told rightly whether a magnet has a net moment or is an antiferromagnet in 4 of 7, gave moments to 7 of 18 that have no magnetic order, and made weak magnets' moments several times too large. Its competing phases and elements may have used any of our builds. Put on one zero, their energies agreed within 0.13 meV per atom in nine of ten, but about one magnetic run in fifty ended in another state."}, "notes": ["The moments are spins alone, and a site's is that within a sphere whose radius is about 0.4 of its atom's shortest bond.", "The values with spin–orbit coupling rest on a further run, with no atom moved and the spins started along c. All the others leave it out.", "r²SCAN can give a metal moments that are too large, or that the real one lacks, and can choose the wrong order."], "caution": "Some of these results are doubtful; see the notes after them.", "values": {"magnetic_order": "antiferromagnetic", "kind_of_order_is_decided_in_this_method": true, "net_moment_μB_per_formula_unit": 0.0, "site_moments_μB": {"Ti": [0.58, -0.58]}, "with_spin_orbit": {"sizes_of_spin_moments_μB": {"Ti": 0.62}}, "without_it_on_the_same_k_points": {"sizes_of_spin_moments_μB": {"Ti": 0.58}}, "list_of_orders": [{"order": "the ground state's order (spins opposed in all of the Ti–Ti pairs at 3.13 Å, none at 3.16 Å and all at 4.45 Å)", "energy_meV_per_magnetic_atom": -8.0}, {"order": "spins opposed in none of the Ti–Ti pairs at 3.13 Å, 2/3 at 3.16 Å and none at 4.45 Å (0.4 μB on Ti)", "energy_meV_per_magnetic_atom": -4.2}, {"order": "parallel spins (0.3 μB on only half of the Ti)", "energy_meV_per_magnetic_atom": -0.3}, {"order": "parallel spins on Ti with Mo opposed (0.2 μB on Ti)", "energy_meV_per_magnetic_atom": 0}]}, "structure": {"cell": {"a": 10.692, "c": 5.117}, "sites": [["Ti", "16k", 0.0847, 0.2049, 0], ["Mo", "4a", 0, 0, 0.25], ["Bi", "8h", 0.1415, 0.6415, 0]], "relaxed_in": "r²SCAN", "starting_structure": "a guess, made by putting other elements into another crystal's structure, and relaxing or resizing it with learned potentials"}, "ground_state": {"method": "r²SCAN", "program": "dft", "energy_above_hull_meV_per_atom": 74}, "notes_on_the_results": {"notes": ["By their coarse meshes of k-points, the list's energies can be several meV off.", "Spins are opposed in half of the Ti–Ti pairs at 3.14 Å and in none at 3.18 Å.", "This is the lowest state found from 32 collinear starts. The list's distances and energies, per Ti, are from rougher runs with fewer k-points, on the structure relaxed from parallel spins. With the two compared states relaxed and with the full k-points, this state lies 10.3 meV per Ti below the state that is the list's zero. The list leaves out further states, from +1.9 up."]}}